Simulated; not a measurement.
{"formula": "Ti3Fe8Sn", "space_group": "R3m", "property": "Bader charges", "method": {"name": "r²SCAN, with Bader's analysis of the density", "program": "our DFT code", "known_error": "In our tests on over 100 crystals, our DFT code's and VASP's mean charges of an element differed by 0.01 e in the median, and by about 0.3 e at most, in perchlorates, where our DFT code's match a calculation with all the electrons."}, "notes": ["Sites are numbered by element in the order of the structure's list, and are given only where an element's atoms differ by 0.05 e or more.", "A Bader charge is not an oxidation state: in a salt it's usually smaller, and in an alloy it also counts how the atoms share the space.", "Our own script averages the atoms' charges, and gives any maximum of the density on a bond between two like atoms of a non-metal or metalloid to those atoms.", "Electrons between the atoms, as in an electride, count as an atom's unless the density has a maximum there.", "The values leave out spin–orbit coupling.", "The remaining notes are on the crystal's structure and ground state.", "r²SCAN can give a metal moments that are too large, or that the real one lacks, and can choose the wrong order."], "values": {"mean_charges_e": {"Ti": 1.28, "Fe": -0.46, "Sn": -0.2}, "charges_of_unlike_sites_e": {"Fe1": -0.32, "Fe2": -0.56, "Fe3": -0.51, "Fe4": -0.41}, "mean_basin_volumes_Å3": {"Ti": 10.9, "Fe": 13.9, "Sn": 19.6}}, "structure": {"cell": {"a": 4.864, "c": 23.9}, "sites": [["Ti", "3a", 0, 0, 0], ["Ti", "3a", 0, 0, 0.1252], ["Ti", "3a", 0, 0, 0.5], ["Fe", "3a", 0, 0, 0.3123], ["Fe", "3a", 0, 0, 0.8118], ["Fe", "9b", 0.1661, 0.8339, 0.3967], ["Fe", "9b", 0.1676, 0.8324, 0.8939], ["Sn", "3a", 0, 0, 0.6251]], "relaxed_in": "r²SCAN", "starting_structure": "a guess, made by putting other elements into another crystal's structure, and relaxing or resizing it with learned potentials"}, "ground_state": {"method": "r²SCAN", "program": "our DFT code", "energy_above_hull_meV_per_atom": 0, "magnetic_order": "ferrimagnetic"}, "run_times": {"this_property": ["Our DFT code, r²SCAN single point with Bader charges (12 atoms, 500 k-points, spin-polarised): 56 s on 16 vCPUs (AMD EPYC)."]}}